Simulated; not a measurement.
{"formula": "Nb12IrPt3", "space_group": "Pmmm", "property": "orbital make-up of the electronic states", "method": {"name": "r²SCAN, with Löwdin's projections of the states", "program": "our DFT code", "known_error": "In our tests on 61 crystals, our DFT code and VASP agreed within 0.05 eV on a centre and 1 point on a share nine times in ten, but another choice of orbitals often changes a share by 10 to 60% of itself, and typically moves a centre by 0.1 eV, or by 0.3 for an early metal's d and 0.7 for a metal's p."}, "notes": ["Our DFT code projects the states on free atoms' orbitals, made orthogonal by Löwdin's method, and our own script averages over energy, so counts and shares are approximate.", "A shell's centre is the mean energy of the middle 80% of its filled states, over all its element's atoms, and its marks are the means around their 10% and 90% points. Its count includes its share of the bonds, so a formally empty shell has one too.", "Energies are from the Fermi level, and states are counted down to −12 eV, or −17 for Nb 4d. A shell may have gaps between its marks, so its centre is a mean and needn't be a level. Weight in a distant band can pull a mark far out, and the centre too.", "Densities of states are of both spins, and are converged to about 5%, except beside narrow peaks and in dips. Those at the Fermi level are averaged over about 0.1 eV, so beside a steep edge they take in its tail.", "The rest of the states lies in shells that aren't named, such as most elements' outer s, or in no orbital, as between the atoms. Most metals' empty p shells aren't projected on, so their neighbours' counts and shares take in part of that weight.", "These states are calculated without spin–orbit coupling, which would split Ir 5d and Pt 5d."], "values": {"filled_shells": {"Nb 4d": {"electrons_per_atom": 4.2, "centre_eV": -2.42, "lower_mark_eV": -5.1, "upper_mark_eV": -0.6}, "Ir 5d": {"electrons_per_atom": 7.7, "centre_eV": -3.64, "lower_mark_eV": -4.7, "upper_mark_eV": -1.6}, "Pt 5d": {"electrons_per_atom": 8.7, "centre_eV": -4.46, "lower_mark_eV": -5.2, "upper_mark_eV": -2.3}}, "states_at_the_fermi_level_per_eV_per_atom": 1.07, "mean_states_per_eV_per_atom_in_ranges_from_the_fermi_level": {"−1.5 to 0 eV": 0.81, "−0.3 to 0 eV": 0.68, "0 to 0.3 eV": 1.33, "0 to 1.5 eV": 0.88}, "shares_at_the_fermi_level_percent": {"Nb 4d": 80, "Pt 5d": 11, "Ir 5d": 2, "the rest": 7}, "states_at_the_fermi_level_per_eV_per_atom_of_its_element": {"Nb 4d": 1.14, "Ir 5d": 0.4, "Pt 5d": 0.61}}, "structure": {"cell": {"a": 5.168, "b": 5.163, "c": 10.329}, "sites": [["Nb", "2i", 0.2519, 0, 0], ["Nb", "2j", 0.2495, 0, 0.5], ["Nb", "2r", 0, 0.5, 0.1241], ["Nb", "2r", 0, 0.5, 0.3751], ["Nb", "4v", 0.5, 0.2512, 0.2479], ["Ir", "1f", 0.5, 0.5, 0], ["Pt", "1h", 0.5, 0.5, 0.5], ["Pt", "2q", 0, 0, 0.2506]], "relaxed_in": "r²SCAN", "starting_structure": "a guess, made by putting other elements into another crystal's structure, and relaxing or resizing it with learned potentials"}, "ground_state": {"method": "r²SCAN", "program": "our DFT code", "energy_above_hull_meV_per_atom": 0, "magnetic_order": "none"}, "notes_on_the_results": {"notes": ["Within 1.5 eV of the Fermi level the density of states, per eV and atom and averaged over about 0.1 eV, is highest (1.41) at +0.15 eV. It stays above half of that from −0.13 to +0.97 eV. Within 1.5 eV of the Fermi level it is lowest (0.41) at +1.35 eV."]}, "run_times": {"this_property": ["Our DFT code, r²SCAN single point with density of states (16 atoms, 196 k-points, 1,183-point k-mesh for the density of states): 51 s on 16 vCPUs (AMD EPYC)."]}}